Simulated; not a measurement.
{"formula": "Fr5AgO2Se", "space_group": "P4/mmm", "property": "relaxed structure and formation energy", "method": {"name": "r²SCAN+rVV10", "program": "our DFT code", "known_error": "On compounds with a large volume per atom in our tests, it missed measured formation enthalpies by 0.06 eV per atom and volumes by 1.7% on average."}, "notes": ["A learned potential took the relaxation's first steps, and DFT finished it. No distortion of lower symmetry was looked for, except any that an order of spins or orbitals brings, so the crystal may be unstable against one.", "The values with spin–orbit coupling rest on a further run, with no atom moved. All the others leave it out. In our tests on six compounds, our DFT code and VASP differed by 0.01 eV per atom on average in the coupling's effect on the formation energy.", "The hull is built from a list of measured and predicted phases of these elements, in the same method. Most of those were relaxed by a learned potential and then loosely by DFT, which in a few left the potential's cell as it was.", "A label such as Fr1 counts that element's sites, in the structure's order.", "Our list of phases has no other structure of this formula, so none was compared.", "Nearly all the compounds of Fr from which the hull is built are copies of like elements' compounds, so a missing competing phase is likelier than usual.", "Francium has no stable isotope, so this crystal is radioactive.", "r²SCAN+rVV10 puts Cu's and Ag's filled d levels too high, so such a compound's gap is typically 0.6 to 1.1 eV too narrow, and can close."], "structure": {"cell": {"a": 5.956, "c": 9.875}, "sites": [["Fr", "1a", 0, 0, 0], ["Fr", "4i", 0, 0.5, 0.2588], ["Ag", "1b", 0, 0, 0.5], ["O", "2g", 0, 0, 0.2969], ["Se", "1c", 0.5, 0.5, 0]], "relaxed_in": "r²SCAN+rVV10", "before_relaxation": {"source": "a guess, made by putting other elements into another crystal's structure, with its cell estimated from like compounds, by learned potentials and a fit to DFT's volumes", "space_group": "P4/mmm", "cell": {"a": 6.029, "c": 10.006}, "sites": [["Fr", "1a", 0, 0, 0], ["Fr", "4i", 0, 0.5, 0.256], ["Ag", "1b", 0, 0, 0.5], ["O", "2g", 0, 0, 0.2946], ["Se", "1c", 0.5, 0.5, 0]]}}, "values": {"formation_energy_eV_per_atom": -1.063, "energy_above_hull_meV_per_atom": 33, "band_gap_eV": 0.91, "gap_is_direct": false, "least_direct_gap_eV": 0.92, "density_g_per_cm3": 6.32, "volume_Å3_per_atom": 38.92, "magnetic_order": "none", "formation_energy_with_spin_orbit_eV_per_atom": -1.073, "band_gap_with_spin_orbit_eV": 0.91, "least_direct_gap_with_spin_orbit_eV": 0.94, "dimensions_of_bonding": 3, "is_polar": false, "nearest_neighbours_Å": {"Ag–O": 2.01, "Fr–O": 2.93, "Fr–Se": 3.92}, "neighbours": {"Fr1": "2 O at 2.93 Å (180° apart), 8 Fr at 3.92 Å and 4 Se at 4.21 Å [FrO₂Se₄ octahedron, uneven bonds]", "Fr2": "2 O at 3.00 Å (166° apart), 2 Ag at 3.81 Å, 2 Fr at 3.92 Å and 2 Se at 3.92 Å", "Ag": "2 O at 2.01 Å (180° apart)", "O": "1 Ag at 2.01 Å and 5 Fr (1 at 2.93 and 4 at 3.00 Å) [OAgFr₅ octahedron, angles 83 to 97°]", "Se": "12 Fr (8 at 3.92 and 4 at 4.21 Å) [SeFr₁₂ cuboctahedron]"}, "lowest_mixture_of_other_formulas": [{"formula": "Fr6OSe2", "space_group": "P2_1/c", "share_of_atoms": 0.417, "formation_energy_eV_per_atom": -1.212, "structure_is_by_analogy": true}, {"formula": "Fr2O", "space_group": "R-3m", "share_of_atoms": 0.361, "formation_energy_eV_per_atom": -1.147, "structure_is_by_analogy": true}, {"formula": "Fr2SeO3", "space_group": "Pnma", "share_of_atoms": 0.111, "formation_energy_eV_per_atom": -1.585, "structure_is_by_analogy": true}, {"formula": "Ag", "share_of_atoms": 0.111}], "energy_above_that_mixture_meV_per_atom": 33}, "notes_on_the_results": {"notes": ["The formation energy is relative to bcc Fr (a calculated form, as the solid has never been made), fcc Ag, O₂ molecules and trigonal Se.", "The relaxed crystal is itself among the listed phases, one built by analogy with a form of Cs₅AgO₂Se.", "No moments survive from a start with parallel spins.", "The band gap is indirect, from Z to Γ. The least direct gap lies at Γ."]}, "run_times": {"relaxation_and_ground_state": ["The learned potential PET-MAD, first guess at the structure, which DFT may not use (9 atoms): 12 s on 4 vCPUs (AMD EPYC).", "Our DFT code, r²SCAN+rVV10 single point, 3 runs (9 atoms): from 35 s (36 k-points) to 1.7 min (36 k-points, spin-polarised) on 4 vCPUs (Intel Xeon), summing to 3.8 min.", "Our DFT code, r²SCAN+rVV10 relaxation, 2 runs (9 atoms): 29 s (128 k-points, 2 steps) and 43 s (75 k-points, 6 steps) on 16 vCPUs (Intel Xeon).", "Our DFT code, r²SCAN+rVV10 single point with band energies (9 atoms, 64 k-points, bands at 63 k-points): 27 s on 16 vCPUs (Intel Xeon).", "Our DFT code, r²SCAN+rVV10 single point with band energies (9 atoms, 64 k-points, bands at 11 k-points): 57 s on 4 vCPUs (Intel Xeon).", "Our DFT code, r²SCAN+rVV10+SOC single point with band energies (9 atoms, 36 k-points, bands at 9 k-points): 84 s on 16 vCPUs (Intel Xeon).", "Together these used 68 vCPU-minutes."]}}